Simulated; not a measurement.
{"property": "energy of slip along a plane", "host": "Mg", "host_structure": "hcp", "slip": "slip by 1/3[-1 -1 2 3] on (1 1 -2 2)", "series": ["The slip by 1/3[-1 -1 2 3] on (1 1 -2 2) in hcp crystals", "Slip in hcp Mg"], "definition": "It's the generalised stacking-fault energy: the excess over the perfect crystal, for each unit of area, as the crystal above a plane slips on that below. Its highest value is the unstable fault energy, and isn't a dislocation's Peierls barrier. On the straight path the atoms and the cell relax only along the normal. On the free path they also relax sideways, at right angles to the vector. No atom relaxes along the vector, and the plane keeps its smallest cell, so a lower route may exist.", "method": "r²SCAN, with plane waves and PAW, in a leaning periodic cell of 32 atoms with no vacuum, and one slip plane in its 22 Å. The learned potential PET-MAD mapped 187 shifts, up to 2.1 Å to either side of the straight path. Its lowest route gave the free path's starts. The plane waves faded out smoothly about a cutoff of 300 eV, with Gaussian smearing of 0.2 eV, and energies are taken to zero width. It was relaxed on 10×9×3 k-points, and its energy is on 15×14×4. The DFT code's search for lower electronic states ran on each final structure, on the coarser mesh, and included magnetic ones. PBEsol, RPBE and LDA repeated the highest points as single points on r²SCAN's structures, at 300, 300 and 300 eV. The structures were scaled by 0.999 for PBEsol, 1.016 for RPBE and 0.986 for LDA, which brings the pure host to that functional's own volume. There is no spin–orbit coupling, and no vibration or temperature. Neighbours are listed out to 3.86 Å, or to 1.22 times the nearest one's distance if that is more.", "known_errors": "The energy of slip hasn't been checked against measurements. Cells half as long again moved six curves' tops by 0.3% on average. A search on a wider grid, with about four times the points, found no lower unbroken path for any of 20 curves drawn at random.", "geometry_r2SCAN": {"vector_in_the_printed_cells_ang": [0.0, 6.059, 0.0], "its_length_ang": 6.059, "gap_between_the_atomic_planes_ang": 1.354}, "straight_path": {"highest_energy_mJ_per_m2": {"r2SCAN": 626, "PBEsol": 544, "RPBE": 497, "LDA": 551}, "agreement": "The methods agree on the sign. They span 129, or 23% of their mean size.", "its_share_of_the_vector": 0.69, "steepest_slope_r2SCAN_GPa": 5.44, "curve_r2SCAN": {"share_of_the_vector": [0.062, 0.125, 0.188, 0.25, 0.312, 0.375, 0.438, 0.5, 0.562, 0.625, 0.688, 0.75, 0.812, 0.875, 0.938], "energy_mJ_per_m2": [72.5, 202, 290, 316, 305, 301, 335, 412, 511, 595, 626, 583, 463, 277, 85.0], "restoring_stress_GPa": [3.24, 3.13, 1.5, 0.04, -0.38, 0.32, 1.51, 2.44, 2.63, 1.65, -0.11, -2.15, -4.17, -5.41, -4.2], "expansion_along_the_normal_ang": [0.07, 0.19, 0.29, 0.35, 0.36, 0.32, 0.26, 0.23, 0.25, 0.32, 0.37, 0.36, 0.29, 0.17, 0.05], "shortest_distance_across_the_plane_ang": ["Mg–Mg 3.06", "Mg–Mg 3.04", "Mg–Mg 3.04", "Mg–Mg 3.05", "Mg–Mg 3.06", "Mg–Mg 2.95", "Mg–Mg 2.81", "Mg–Mg 2.74", "Mg–Mg 2.72", "Mg–Mg 2.74", "Mg–Mg 2.77", "Mg–Mg 2.79", "Mg–Mg 2.81", "Mg–Mg 2.85", "Mg–Mg 2.96"]}, "at_the_highest_point_r2SCAN": {"on_the_coarser_mesh_mJ_per_m2": 630, "nearest_inequivalent_atoms": [{"element": "Mg", "height_ang": -4.89, "neighbours_ang": "1 Mg at 3.132, 2 Mg at 3.147, 2 Mg at 3.166, 2 Mg at 3.184, 3 Mg at 3.199, 1 Mg at 3.220, 1 Mg at 3.234"}, {"element": "Mg", "height_ang": -3.62, "neighbours_ang": "1 Mg at 3.066, 1 Mg at 3.081, 2 Mg at 3.133, 3 Mg at 3.147, 2 Mg at 3.166, 1 Mg at 3.230, 2 Mg at 3.244"}, {"element": "Mg", "height_ang": -2.12, "neighbours_ang": "1 Mg at 3.063, 2 Mg at 3.078, 2 Mg at 3.166, 1 Mg at 3.220, 2 Mg at 3.232, 2 Mg at 3.244, 1 Mg at 3.319"}, {"element": "Mg", "height_ang": -1.03, "neighbours_ang": "1 Mg at 2.770, 2 Mg at 3.064, 3 Mg at 3.079, 2 Mg at 3.166, 1 Mg at 3.319"}], "cell_ang": [[5.509, 0.0, 0.0], [0.0, 6.059, 0.0], [0.0, 2.928, 22.028]], "atoms_ang": ["Mg 0.918 0.263 0.723", "Mg 1.836 3.292 0.723", "Mg 3.672 5.487 2.069", "Mg 4.591 2.457 2.069", "Mg 0.918 4.652 3.438", "Mg 1.836 1.623 3.438", "Mg 3.672 3.817 4.770", "Mg 4.591 0.788 4.770", "Mg 0.918 2.983 6.166", "Mg 1.836 6.012 6.166", "Mg 3.672 2.148 7.439", "Mg 4.591 5.177 7.439", "Mg 0.918 1.313 8.937", "Mg 1.836 4.343 8.937", "Mg 3.672 6.537 10.029", "Mg 4.591 3.508 10.029", "Mg 0.918 3.809 12.081", "Mg 1.836 6.839 12.081", "Mg 3.672 2.975 13.174", "Mg 4.591 6.004 13.174", "Mg 0.918 2.140 14.671", "Mg 1.836 5.169 14.671", "Mg 3.672 7.364 15.944", "Mg 4.591 4.335 15.944", "Mg 0.918 6.529 17.340", "Mg 1.836 3.500 17.340", "Mg 3.672 5.695 18.673", "Mg 4.591 2.665 18.673", "Mg 0.918 4.860 20.042", "Mg 1.836 7.889 20.042", "Mg 3.672 4.025 21.388", "Mg 4.591 7.055 21.388"]}}, "free_path": {"highest_energy_mJ_per_m2": {"r2SCAN": 476, "PBEsol": 411, "RPBE": 378, "LDA": 417}, "agreement": "The methods agree on the sign. They span 98, or 23% of their mean size.", "its_share_of_the_vector": 0.72, "curve_r2SCAN": {"share_of_the_vector": [0.062, 0.125, 0.188, 0.25, 0.312, 0.375, 0.438, 0.5, 0.562, 0.625, 0.688, 0.72, 0.75, 0.812, 0.875, 0.938], "energy_mJ_per_m2": [69.8, 196, 284, 314, 303, 266, 215, 200, 276, 393, 467, 476, 463, 379, 235, 76.0], "restoring_stress_GPa": [3.14, 3.07, 1.52, 0.18, -0.66, -1.23, -1.2, 0.73, 2.95, 2.82, 0.98, -0.17, -1.2, -3.1, -4.31, -3.64], "expansion_along_the_normal_ang": [0.07, 0.19, 0.29, 0.35, 0.35, 0.31, 0.24, 0.17, 0.18, 0.26, 0.33, 0.35, 0.35, 0.31, 0.2, 0.06], "move_to_the_side_ang": [0.0, 0.0, 0.0, 0.0, 0.0, 0.0, 0.0, 0.0, 0.0, 0.0, 0.0, 0.0, 0.0, 0.0, 0.0, 0.0], "shortest_distance_across_the_plane_ang": ["Mg–Mg 3.06", "Mg–Mg 3.04", "Mg–Mg 3.04", "Mg–Mg 3.05", "Mg–Mg 3.05", "Mg–Mg 3.04", "Mg–Mg 3.04", "Mg–Mg 2.99", "Mg–Mg 2.95", "Mg–Mg 2.95", "Mg–Mg 2.96", "Mg–Mg 2.96", "Mg–Mg 2.97", "Mg–Mg 2.97", "Mg–Mg 2.98", "Mg–Mg 3.02"]}, "at_the_highest_point_r2SCAN": {"on_the_coarser_mesh_mJ_per_m2": 477, "nearest_inequivalent_atoms": [{"element": "Mg", "height_ang": -3.56, "neighbours_ang": "1 Mg at 3.098, 1 Mg at 3.127, 2 Mg at 3.149, 2 Mg at 3.155, 1 Mg at 3.178, 1 Mg at 3.183, 2 Mg at 3.195, 2 Mg at 3.259"}, {"element": "Mg", "height_ang": -2.18, "neighbours_ang": "1 Mg at 3.029, 1 Mg at 3.094, 2 Mg at 3.110, 1 Mg at 3.127, 1 Mg at 3.151, 1 Mg at 3.198, 2 Mg at 3.260, 1 Mg at 3.314, 1 Mg at 3.390"}, {"element": "Mg", "height_ang": -0.85, "neighbours_ang": "1 Mg at 2.964, 1 Mg at 3.029, 2 Mg at 3.053, 2 Mg at 3.096, 1 Mg at 3.195, 1 Mg at 3.314, 1 Mg at 3.390, 1 Mg at 3.596"}, {"element": "Mg", "height_ang": 0.85, "neighbours_ang": "1 Mg at 2.965, 1 Mg at 3.028, 2 Mg at 3.053, 2 Mg at 3.095, 1 Mg at 3.195, 1 Mg at 3.315, 1 Mg at 3.390, 1 Mg at 3.594"}, {"element": "Mg", "height_ang": 4.9, "neighbours_ang": "1 Mg at 3.150, 3 Mg at 3.160, 1 Mg at 3.167, 2 Mg at 3.175, 2 Mg at 3.183, 1 Mg at 3.190, 2 Mg at 3.196"}, {"element": "Mg", "height_ang": 4.9, "neighbours_ang": "1 Mg at 3.150, 3 Mg at 3.160, 1 Mg at 3.166, 2 Mg at 3.175, 2 Mg at 3.183, 1 Mg at 3.190, 2 Mg at 3.196"}], "cell_ang": [[5.509, 0.0, 0.0], [0.0, 6.059, 0.0], [0.001, -2.934, 22.006]], "atoms_ang": ["Mg 0.920 0.263 0.714", "Mg 1.837 3.292 0.714", "Mg 3.673 5.487 2.067", "Mg 4.592 2.457 2.067", "Mg 0.919 4.652 3.423", "Mg 1.837 1.623 3.423", "Mg 3.674 3.817 4.773", "Mg 4.592 0.788 4.773", "Mg 0.927 2.983 6.134", "Mg 1.830 -0.047 6.134", "Mg 3.703 2.148 7.477", "Mg 4.562 -0.882 7.477", "Mg 1.026 1.313 8.860", "Mg 1.731 4.343 8.859", "Mg 3.945 0.479 10.190", "Mg 4.321 3.508 10.191", "Mg 1.192 4.006 11.887", "Mg 1.567 0.977 11.888", "Mg 3.781 3.171 13.218", "Mg 4.486 0.142 13.218", "Mg 0.949 2.337 14.601", "Mg 1.809 -0.693 14.601", "Mg 3.682 1.502 15.944", "Mg 4.585 -1.527 15.944", "Mg 0.920 0.667 17.305", "Mg 1.838 3.697 17.305", "Mg 3.674 -0.167 18.655", "Mg 4.592 2.862 18.655", "Mg 0.919 -1.002 20.011", "Mg 1.839 2.027 20.011", "Mg 3.674 -1.837 21.364", "Mg 4.592 1.193 21.364"]}}, "perfect_crystal_r2SCAN": {"space_group": "P6_3/mmc (194)", "unstrained_cell_to_which_the_indices_refer": {"a_ang": 3.18, "b_ang": 3.18, "c_ang": 5.157, "alpha": 90.0, "beta": 90.0, "gamma": 120.0}, "bulk_modulus_at_fixed_shape_and_sites_GPa": 40, "atoms": [{"element": "Mg", "neighbours_ang": "6 Mg at 3.166, 6 Mg at 3.180"}]}, "run_times": ["r²SCAN relaxation of the perfect crystal, in the DFT code (2 atoms): 12 s on 8 vCPUs (AMD EPYC).", "a search of paths of slip on the learned potential PET-MAD (20 atoms): 26 s on 16 vCPUs (AMD EPYC).", "r²SCAN single points of the perfect crystal, in the DFT code (32 atoms): 168 s on 8 vCPUs (AMD EPYC 9755).", "r²SCAN relaxations and single points along a slip, in the DFT code, 31 runs (32 atoms): 138 to 1,214 s each on 16 vCPUs (AMD EPYC 9755, Intel Xeon 6975P-C, Intel Xeon Platinum 8259CL, Intel Xeon Platinum 8375C).", "PBEsol search for the perfect crystal's volume, in the DFT code (2 atoms): 4 s on 8 vCPUs (AMD EPYC).", "PBEsol single points on r²SCAN's structures, in the DFT code (32 atoms): 346 s on 16 vCPUs (AMD EPYC 9755).", "RPBE search for the perfect crystal's volume, in the DFT code (2 atoms): 5 s on 8 vCPUs (AMD EPYC).", "RPBE single points on r²SCAN's structures, in the DFT code (32 atoms): 381 s on 16 vCPUs (AMD EPYC 9755).", "LDA search for the perfect crystal's volume, in the DFT code (2 atoms): 5 s on 8 vCPUs (AMD EPYC).", "LDA single points on r²SCAN's structures, in the DFT code (32 atoms): 253 s on 16 vCPUs (Intel Xeon 6975P-C)."]}